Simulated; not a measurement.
{"material": "Fm-3m TaN(100) on I4₁/a BaAu₂O₄(101)", "family": "metals on semiconductors and insulators", "design": {"substrate": "BaAu2O4", "film": "TaN Fm-3m", "fit": 1}, "method": "One abrupt interface between two stoichiometric slabs in vacuum, at 0 K, with the film strained to the substrate. Indices are on the axes of each space group's standard setting. Each crystal was relaxed beforehand in r²SCAN+rVV10 in VASP. The learned potential PET-MAD ranked its faces and endings, and with D3 chose the arrangement, and but for magnetic metals and some other magnets set the film's thinning and inner displacements and each slab's far face, which DFT holds as they are. r²SCAN+rVV10 in our DFT code (PAW, 480 eV, dipole correction) relaxed up to 6 Å on each side of the interface, and the same atoms of each slab alone, for up to three pairs of endings. The values are those of the pair with the highest work of separation less the cost of its two cuts, which is the potential's less what the bare slabs gain in DFT. Band edges are those of the unstrained bulk crystals in HSE06, plus any spin–orbit shift from r²SCAN in VASP, lined up by the atoms' potentials in each slab's middle, and followed to the interface along any field there.", "check_against_measurements": {"summary": "The barriers were compared with published measurements on 249 pairs, whatever face was measured and with a pair's two barriers related by its measured gap, and were 0.45 eV off for electrons and 0.53 for holes (root mean square), with the largest misses on wide gaps. Their differences between two substrates under one metal beat predicting none, though for electrons only narrowly without the gaps of over 5 eV, but those between two metals on one substrate didn't: they were 0.44 eV off against 0.38, though 70% of those measured at 0.2 eV or more had the right sign. The works were compared with those of 62 pairs, mostly from liquid drops on ceramics or glass and then raised by 28% (the median by which the solid metals' calculated surface energies exceed their liquids' measured surface tensions), and were 0.76 J/m² too high on average, most of all on nitrides, SiC and diamond, and their differences were worse than predicting none (1.04 against 0.54 J/m²). The dipole is unchecked. Where two metals' barriers were calculated to differ by 0.65 eV or more, the measured difference was typically a third of that, so a ranking of metals is the calculation's, and may not hold in real contacts. The 25 electron barriers that were calculated at 0.6 eV or less, with 1.5 eV or more for holes, were 0.5 eV too low on average. About a fifth of the library was added after this comparison: most of its magnets, ordered alloys and semimetals, every crystal of over 24 atoms, and those with Pr, Nd or a noble gas. Eleven electron barriers with those metals, seven of them Cr's, were then 0.77 eV off, or 0.43 without Cr on BN, which was 2.2 eV too low. Three more were stopped unfinished.", "properties": {"electron barrier": {"bar": "missed, with an error in a change of substrate of 0.63 eV, against a bar of 0.40 and 1.31 for predicting no change", "least_change_taken_as_resolved": "0.65 eV"}, "hole barrier": {"bar": "missed, with an error in a change of substrate of 0.80 eV, against a bar of 0.40 and 1.71 for predicting no change", "least_change_taken_as_resolved": "0.8 eV"}}, "failed": {"a barrier's change between two metals on one substrate": "an error of 0.44 eV, against a bar of 0.40 and 0.38 for predicting no change", "work of separation": "an error in a change of 1.04 J/m², against a bar of 0.45 and 0.54 for predicting no change"}}, "known_limit": "Against measurements of liquid metals on crystals with a gap, this method's works of separation did worse than predicting no change. They are those of ideal, clean faces, and can be many times the measured ones, above all on diamond, SiC and nitrides. Our DFT code often warns that a k-mesh, which is shifted off Γ, lacks the crystal's symmetry. For 107 bulk crystals with that warning, the HSE06 gaps were within 0.1 eV of VASP's. Its effect on the slabs is untested.", "warnings": ["Nothing tests how far the two crystals would react in time, or whether this interface could be grown. Other faces, endings or oxygen contents can give very different values."], "caution": "Some of these results are doubtful; see the notes after them.", "substrate": {"formula": "BaAu2O4", "space_group": "I4_1/a", "lattice_lengths_A": [6.426, 6.426, 10.284], "face": "(101)", "cells_in_the_ending": 2, "outer_planes_before_relaxing": "Au, Ba₂O₂ at 0.8 Å, O₂ at 1.0 Å, O₂ at 1.7 Å", "on_the_relaxed_bare_face": "each element's outermost atom lies at a depth of 0.0 Å for Au, 0.1 Å for O and 0.3 Å for Ba", "hse06_gap_eV": 3.01, "r2scan_rvv10_gap_without_spin_orbit_coupling_eV": 1.83, "spin_orbit_coupling_included": true, "bare_ionisation_energy_eV": 5.7, "bare_electron_affinity_eV": 2.69}, "film": {"formula": "TaN", "space_group": "Fm-3m", "lattice_lengths_A": [4.389, 4.389, 4.389], "face": "(100)", "cells_in_the_ending": 1, "outer_planes_before_relaxing": "TaN, TaN at 2.2 Å", "on_the_relaxed_bare_face": "each element's outermost atom lies at a depth of 0.0 Å for N and 0.4 Å for Ta", "note": "The lattice lengths are the unstrained crystal's, and the bare levels the strained film's.", "bare_work_function_eV": 3.15}, "fit": "8 cells of TaN(100) on 2 of BaAu₂O₄(101), with [03-1] along [1-1-1], in 77.9 Å² and 208 atoms; the film is strained by +3.5% and −2.3% in the plane and +0.1% along its normal", "values": {"electron_barrier_eV": 1.59, "hole_barrier_eV": 1.41, "work_of_separation_J_per_m2": 3.06, "shortest_distance_across_A": 1.74, "interface_dipole_eV": -1.14}, "standard_errors": {}, "definitions": {"electron_barrier_eV": "The substrate's conduction edge less the Fermi level.", "hole_barrier_eV": "The Fermi level less the substrate's valence edge.", "work_of_separation_J_per_m2": "The energy to part the interface into two relaxed slabs, with the film still strained.", "shortest_distance_across_A": "The shortest distance between an atom of the substrate and one of the film.", "interface_dipole_eV": "How far joining raises the film's levels against the substrate's, from where a common vacuum level puts them."}, "search": ["the learned potential PET-MAD, with D3's dispersion, relaxed 32 placings of 2 pairs of endings, and has a work of separation of 2.79 J/m² for this one", "BaAu₂O₄(101) is made neutral by a partly filled outer plane, and ends, before relaxing and in 2 cells of its face, in Au, Ba₂O₂ at 0.8 Å, O₂ at 1.0 Å, O₂ at 1.7 Å", "TaN ends, before relaxing and in one cell of its face, in TaN, TaN at 2.2 Å"], "other_endings": ["in the same DFT with BaAu₂O₄ ending in O, Au at 1.0 Å, Ba₂O₂ at 1.7 Å, O at 2.0 Å, which ranks 1.20 J/m² behind: electron barrier 1.47 eV, hole barrier 1.54 eV, dipole −1.32 eV and work of separation 1.80 J/m², with a bare ionisation energy of 6.01 eV for BaAu₂O₄ and Ta–O nearest across (its joined cell's furthest atom, of O, moved 1.50 Å; less sure, for states deep in a bare slab's gap, a rearranged joined cell and the start of a reaction or of mixing)"], "bonding": "shortest distance across 1.74 Å (Ta–O, the film's atom first); contacts within 1.17 times their covalent radii and 0.7 Å of both atoms' shortest: Ta–O 5.1 per nm² at 1.74–1.79 Å", "structure": {"cell_A": [[3.213, 6.063, 0.0], [-9.639, 6.063, 0.0], [0.0, 0.0, 50.4]], "symbols": "Au Ba Ba O O O O O O O O Au Au Au Au Au Au O O O O O O O O Ba Ba Au Au Ba Ba O O O O O O O O Au Au Au Au Au Au O O O O O O O O Ba Ba Au Au Ba Ba O O O O O O O O Au Au Au Au Au Au O O O O O O O O Ba Ba Au Au Ba Ba O O O O O O O O Au Au Au Au Au Au O O O O O O O O Ba Ba Au Ta N Ta N Ta N Ta N Ta N Ta N Ta N Ta N Ta N Ta N Ta N Ta N Ta N Ta N Ta N Ta N Ta N Ta N Ta N Ta N Ta N Ta N Ta N Ta N Ta N Ta N Ta N Ta N Ta N Ta N Ta N Ta N Ta N Ta N Ta N Ta N Ta N Ta N Ta N Ta N Ta N Ta N Ta N Ta N Ta N Ta N Ta N Ta N", "substrate_atoms": 112, "positions_from_the_learned_potential_A": [[0.21, 5.86, 7.41], [-3.38, 8.54, 7.63], [0.02, 2.48, 7.65], [-7.4, 4.94, 7.84], [-1.54, 4.97, 7.51], [2.04, 6.36, 8.0], [-4.76, 6.39, 8.12], [-4.36, 3.56, 8.64], [-7.39, 9.65, 8.67], [-1.85, 7.18, 9.44], [-8.14, 7.19, 9.48], [-8.04, 5.19, 9.63], [-3.33, 2.14, 9.59], [-4.84, 5.23, 9.66], [-1.8, 5.16, 9.5], [-6.43, 8.21, 9.66], [1.75, 5.25, 9.68], [-1.61, 3.18, 9.65], [-4.73, 9.26, 9.85], [-5.49, 6.8, 10.72], [0.93, 6.82, 10.65], [-4.93, 4.16, 11.39], [1.49, 4.21, 11.38], [-2.21, 5.36, 11.48], [-5.5, 11.51, 11.56], [-3.2, 7.95, 11.66], [-0.01, 1.93, 11.65], [-3.21, 3.85, 12.35], [-6.43, 9.94, 12.38], [-6.43, 5.79, 13.04], [-0.0, 5.79, 13.04], [-7.37, 8.36, 13.2], [-0.95, 8.36, 13.2], [-1.49, 3.52, 13.35], [-4.71, 9.58, 13.35], [-4.16, 6.99, 14.06], [-0.95, 0.93, 14.06], [-4.93, 4.52, 14.96], [1.49, 4.52, 14.96], [-8.03, 8.59, 15.09], [-3.21, 5.56, 15.09], [-4.82, 8.59, 15.09], [-1.61, 8.59, 15.09], [-6.43, 11.62, 15.09], [-1.61, 2.52, 15.09], [-1.49, 6.59, 15.22], [-7.92, 6.59, 15.22], [-5.48, 10.18, 16.12], [-2.27, 4.12, 16.12], [-4.93, 7.59, 16.83], [-1.72, 1.53, 16.83], [-2.27, 8.82, 16.97], [0.95, 2.75, 16.97], [-6.43, 5.32, 17.13], [0.0, 5.32, 17.13], [-3.21, 7.26, 17.81], [-0.0, 1.19, 17.81], [-6.43, 9.2, 18.49], [-3.21, 3.14, 18.49], [2.27, 5.7, 18.65], [-4.16, 5.7, 18.65], [-1.49, 6.92, 18.8], [-7.92, 6.92, 18.8], [-4.16, 10.4, 19.5], [-0.95, 4.33, 19.5], [-4.93, 7.93, 20.4], [-1.72, 1.86, 20.4], [1.61, 5.93, 20.54], [-3.21, 8.96, 20.54], [-8.03, 5.93, 20.54], [-4.82, 5.93, 20.54], [-0.0, 2.9, 20.54], [-1.61, 5.93, 20.54], [-4.71, 3.93, 20.67], [1.72, 3.93, 20.67], [-8.69, 7.52, 21.57], [-2.27, 7.52, 21.57], [-4.93, 11.0, 22.28], [-1.72, 4.93, 22.28], [-5.48, 6.16, 22.42], [0.95, 6.16, 22.42], [-6.43, 8.72, 22.58], [-3.21, 2.66, 22.58], [-6.42, 4.57, 23.22], [0.01, 4.61, 23.28], [0.04, 0.48, 23.93], [-3.21, 6.51, 23.95], [-0.89, 3.07, 24.18], [-4.08, 9.05, 24.02], [-4.73, 4.22, 24.18], [1.74, 4.29, 24.17], [-7.4, 7.68, 25.1], [-0.99, 7.61, 25.08], [-8.16, 5.26, 26.05], [-1.75, 5.17, 26.15], [-1.66, 3.15, 26.13], [-6.4, 6.26, 26.09], [1.71, 3.27, 26.13], [-4.87, 9.32, 26.04], [-0.01, 6.19, 26.14], [-4.67, 3.28, 26.03], [-4.72, 7.33, 26.19], [-1.51, 1.15, 26.07], [1.05, 4.84, 27.19], [-5.3, 4.88, 27.06], [-8.32, 7.85, 29.6], [-1.66, 7.86, 29.63], [-5.09, 10.62, 29.63], [-1.91, 4.56, 29.65], [0.01, 0.08, 27.91], [-3.2, 6.2, 27.94], [-3.29, 2.62, 28.16], [-3.65, 9.25, 42.64], [-2.04, 7.73, 42.99], [-1.89, 7.73, 40.71], [-3.49, 9.25, 40.48], [-3.59, 9.25, 38.29], [-1.99, 7.74, 38.46], [-1.61, 7.72, 36.22], [-3.25, 9.19, 36.13], [-3.43, 9.34, 33.96], [-1.89, 7.73, 33.96], [-1.73, 7.72, 31.42], [-3.42, 9.23, 31.77], [-6.87, 6.22, 42.64], [-5.26, 4.7, 42.99], [-5.11, 4.7, 40.71], [-6.7, 6.22, 40.48], [-6.8, 6.22, 38.29], [-5.21, 4.71, 38.46], [-5.04, 4.85, 36.27], [-6.64, 6.37, 36.07], [-6.57, 6.15, 33.91], [-4.89, 4.61, 34.08], [-5.1, 4.78, 31.98], [-6.7, 6.24, 31.64], [-6.87, 9.25, 42.64], [-5.26, 7.73, 42.99], [-5.11, 7.73, 40.71], [-6.7, 9.25, 40.48], [-6.8, 9.25, 38.29], [-5.21, 7.74, 38.46], [-4.91, 7.68, 36.27], [-6.41, 9.27, 36.15], [-6.77, 9.29, 34.0], [-5.09, 7.85, 34.08], [-5.01, 7.64, 31.99], [-6.61, 9.24, 31.82], [2.77, 6.22, 42.64], [-5.26, 10.77, 42.99], [-5.11, 10.76, 40.71], [2.94, 6.22, 40.48], [2.83, 6.22, 38.29], [-5.21, 10.77, 38.46], [-4.83, 10.76, 36.25], [-0.11, 0.19, 36.13], [3.01, 6.15, 33.92], [-5.05, 10.76, 33.98], [-4.99, 10.73, 31.37], [-0.15, 0.15, 31.75], [-0.44, 3.18, 42.64], [-8.47, 7.73, 42.99], [-8.32, 7.73, 40.71], [-0.28, 3.19, 40.48], [-0.38, 3.19, 38.29], [-8.42, 7.74, 38.46], [-8.17, 7.88, 36.23], [-0.2, 3.2, 36.1], [-0.1, 3.23, 33.93], [-8.23, 7.66, 33.97], [-8.24, 7.79, 31.34], [-0.25, 3.15, 31.8], [-0.44, 6.22, 42.64], [1.17, 4.7, 42.99], [1.32, 4.7, 40.71], [-0.28, 6.22, 40.48], [-0.38, 6.22, 38.29], [1.22, 4.71, 38.46], [1.51, 4.62, 36.27], [-0.06, 6.13, 36.1], [-0.2, 6.31, 33.92], [1.35, 4.8, 34.1], [1.4, 4.72, 31.98], [-0.24, 6.16, 31.64], [-3.65, 3.18, 42.64], [-2.04, 1.67, 42.99], [-1.89, 1.67, 40.71], [-3.49, 3.19, 40.48], [-3.59, 3.19, 38.29], [-1.99, 1.68, 38.46], [-1.86, 1.72, 36.28], [-3.4, 3.34, 36.13], [-3.38, 3.03, 33.98], [-1.63, 1.7, 34.09], [-1.9, 1.59, 31.97], [-3.45, 3.22, 31.83], [-3.65, 6.22, 42.64], [-2.04, 4.7, 42.99], [-1.89, 4.7, 40.71], [-3.49, 6.22, 40.48], [-3.59, 6.22, 38.29], [-1.99, 4.71, 38.46], [-1.73, 4.71, 36.26], [-3.25, 6.24, 36.1], [-3.48, 6.26, 33.92], [-1.81, 4.72, 34.0], [-1.83, 4.7, 31.4], [-3.38, 6.22, 31.68]], "relaxed_positions_A": [[0.21, 5.86, 7.41], [-3.38, 8.54, 7.63], [0.02, 2.48, 7.65], [-7.4, 4.94, 7.84], [-1.54, 4.97, 7.51], [2.04, 6.36, 8.0], [-4.76, 6.39, 8.12], [-4.36, 3.56, 8.64], [-7.39, 9.65, 8.67], [-1.85, 7.18, 9.44], [-8.14, 7.19, 9.48], [-8.04, 5.19, 9.63], [-3.33, 2.14, 9.59], [-4.84, 5.23, 9.66], [-1.8, 5.16, 9.5], [-6.43, 8.21, 9.66], [1.75, 5.25, 9.68], [-1.61, 3.18, 9.65], [-4.73, 9.26, 9.85], [-5.49, 6.8, 10.72], [0.93, 6.82, 10.65], [-4.93, 4.16, 11.39], [1.49, 4.21, 11.38], [-2.21, 5.36, 11.48], [-5.5, 11.51, 11.56], [-3.2, 7.95, 11.66], [-0.01, 1.93, 11.65], [-3.21, 3.85, 12.35], [-6.43, 9.94, 12.38], [-6.43, 5.79, 13.04], [0.0, 5.79, 13.04], [-7.37, 8.36, 13.2], [-0.95, 8.36, 13.2], [-1.49, 3.52, 13.35], [-4.71, 9.58, 13.35], [-4.16, 6.99, 14.06], [-0.95, 0.93, 14.06], [-4.93, 4.52, 14.96], [1.49, 4.52, 14.96], [-8.03, 8.59, 15.09], [-3.21, 5.56, 15.09], [-4.82, 8.59, 15.09], [-1.61, 8.59, 15.09], [-6.43, 11.62, 15.09], [-1.61, 2.52, 15.09], [-1.49, 6.59, 15.22], [-7.92, 6.59, 15.22], [-5.48, 10.18, 16.12], [-2.27, 4.12, 16.12], [-4.93, 7.59, 16.83], [-1.72, 1.53, 16.83], [-2.27, 8.82, 16.97], [0.95, 2.75, 16.97], [-6.43, 5.32, 17.13], [0.0, 5.32, 17.13], [-3.21, 7.26, 17.81], [0.0, 1.19, 17.81], [-6.43, 9.2, 18.49], [-3.21, 3.14, 18.49], [2.27, 5.7, 18.65], [-4.16, 5.7, 18.65], [-1.49, 6.92, 18.8], [-7.92, 6.92, 18.8], [-4.16, 10.4, 19.5], [-0.95, 4.33, 19.5], [-4.93, 7.93, 20.4], [-1.72, 1.86, 20.4], [1.61, 5.93, 20.54], [-3.21, 8.96, 20.54], [-8.03, 5.93, 20.54], [-4.82, 5.93, 20.54], [0.0, 2.9, 20.54], [-1.61, 5.93, 20.54], [-4.71, 3.93, 20.67], [1.72, 3.93, 20.67], [-8.69, 7.52, 21.57], [-2.27, 7.52, 21.57], [-4.93, 11.0, 22.28], [-1.72, 4.93, 22.28], [-5.48, 6.16, 22.42], [0.95, 6.16, 22.42], [-6.43, 8.72, 22.58], [-3.21, 2.66, 22.58], [-6.42, 4.57, 23.23], [0.01, 4.61, 23.27], [0.01, 0.48, 23.87], [-3.22, 6.51, 23.9], [-0.9, 3.08, 24.16], [-4.06, 9.06, 24.04], [-4.73, 4.22, 24.18], [1.71, 4.27, 24.17], [-7.44, 7.67, 25.09], [-1.03, 7.6, 25.06], [-8.23, 5.24, 25.98], [-1.78, 5.16, 26.13], [-1.7, 3.15, 26.1], [-6.47, 6.23, 26.06], [1.77, 3.27, 26.12], [-5.01, 9.3, 26.0], [-0.03, 6.18, 26.1], [-4.75, 3.25, 26.03], [-4.8, 7.31, 26.11], [-1.55, 1.16, 25.99], [1.06, 4.83, 27.15], [-5.39, 4.84, 27.06], [-8.3, 7.91, 29.41], [-1.69, 7.92, 29.49], [-5.07, 10.64, 29.44], [-1.84, 4.64, 29.52], [-0.03, 0.12, 27.82], [-3.26, 6.22, 27.86], [-3.27, 2.62, 28.14], [-3.79, 9.31, 42.48], [-2.18, 7.8, 42.83], [-2.04, 7.79, 40.56], [-3.63, 9.31, 40.32], [-3.73, 9.31, 38.13], [-2.14, 7.8, 38.31], [-1.7, 7.8, 36.12], [-3.31, 9.31, 35.93], [-3.33, 9.47, 33.75], [-1.9, 7.78, 33.79], [-1.73, 7.76, 31.28], [-3.44, 9.25, 31.63], [-7.01, 6.28, 42.48], [-5.4, 4.76, 42.83], [-5.25, 4.76, 40.56], [-6.84, 6.28, 40.32], [-6.94, 6.28, 38.13], [-5.35, 4.77, 38.31], [-4.91, 4.81, 36.17], [-6.55, 6.29, 35.85], [-6.53, 6.27, 33.65], [-4.88, 4.72, 33.96], [-5.11, 4.75, 31.8], [-6.65, 6.24, 31.33], [-7.01, 9.31, 42.48], [-5.4, 7.8, 42.83], [-5.25, 7.79, 40.56], [-6.84, 9.31, 40.32], [-6.94, 9.31, 38.13], [-5.35, 7.8, 38.31], [-4.93, 7.77, 36.12], [-6.53, 9.33, 35.89], [-6.75, 9.37, 33.74], [-4.95, 7.92, 33.89], [-5.15, 7.7, 31.79], [-6.59, 9.28, 31.56], [2.63, 6.28, 42.48], [-5.4, 10.83, 42.83], [-5.25, 10.83, 40.56], [2.79, 6.28, 40.32], [2.69, 6.28, 38.13], [-5.35, 10.83, 38.31], [-4.9, 10.83, 36.13], [-0.09, 0.23, 35.89], [2.98, 6.14, 33.69], [-5.0, 10.81, 33.78], [-4.97, 10.82, 31.17], [-0.12, 0.23, 31.55], [-0.58, 3.25, 42.48], [-8.61, 7.8, 42.83], [-8.46, 7.79, 40.56], [-0.42, 3.25, 40.32], [-0.52, 3.25, 38.13], [-8.56, 7.8, 38.31], [-8.12, 7.8, 36.13], [-0.1, 3.26, 35.92], [-0.01, 3.28, 33.74], [-8.22, 7.73, 33.82], [-8.18, 7.76, 31.14], [-0.21, 3.2, 31.67], [-0.58, 6.28, 42.48], [1.03, 4.76, 42.83], [1.18, 4.76, 40.56], [-0.42, 6.28, 40.32], [-0.52, 6.28, 38.13], [1.08, 4.77, 38.31], [1.53, 4.8, 36.19], [-0.09, 6.29, 35.89], [-0.2, 6.43, 33.71], [1.33, 4.86, 33.97], [1.46, 4.69, 31.8], [-0.2, 6.2, 31.47], [-3.79, 3.25, 42.48], [-2.18, 1.73, 42.83], [-2.04, 1.73, 40.56], [-3.63, 3.25, 40.32], [-3.73, 3.25, 38.13], [-2.14, 1.74, 38.31], [-1.69, 1.74, 36.15], [-3.31, 3.28, 35.92], [-3.36, 3.06, 33.77], [-1.58, 1.78, 33.92], [-1.97, 1.71, 31.79], [-3.46, 3.3, 31.62], [-3.79, 6.28, 42.48], [-2.18, 4.76, 42.83], [-2.04, 4.76, 40.56], [-3.63, 6.28, 40.32], [-3.73, 6.28, 38.13], [-2.14, 4.77, 38.31], [-1.68, 4.78, 36.13], [-3.28, 6.29, 35.91], [-3.51, 6.26, 33.73], [-1.74, 4.76, 33.81], [-1.78, 4.79, 31.26], [-3.37, 6.29, 31.56]], "largest_force_eV_per_A": 0.081}, "notes_on_the_results": {"warnings": ["The slab of BaAu₂O₄ carries a field, by which its levels are put 0.33 eV lower at the interface than in its middle. The values are less sure for that.", "Alone, the slab of BaAu₂O₄ has states deep in its gap, as a face that isn't fully reconstructed does. Its bare levels, the dipole and the work may therefore be far from a real surface's, and so may the line-up where the crystals hardly bond.", "The joined cell has rearranged, moving an atom of O in BaAu₂O₄ by 2.1 Å, and another search could end elsewhere.", "The crystals have begun to react or mix, and the values include that. These atoms have lost at least half of their shortest bonds to their own crystal, and are bonded to the other: 4 O of BaAu₂O₄ (from Au to Ta)."]}, "run_times": ["structure search with the learned potential PET-MAD and D3 (208 atoms): 522 s on 16 vCPUs (Intel Xeon).", "r²SCAN+rVV10 potentials and edges of a bulk crystal in our DFT code (14 atoms): 7 s on 16 vCPUs (AMD EPYC).", "HSE06 band edges of a bulk crystal in our DFT code (14 atoms): 18 s on 16 vCPUs (Intel Xeon).", "r²SCAN+rVV10 relaxation of a slab in our DFT code, 6 runs (96 to 208 atoms): 88 to 2,593 s each on 16 vCPUs (AMD EPYC, Intel Xeon).", "r²SCAN+rVV10 single point of a slab in our DFT code, 2 runs (208 atoms): 515 to 628 s each on 60 vCPUs (Intel Xeon).", "r²SCAN+rVV10 single point of a slab in our DFT code, 3 runs (96 to 112 atoms): 170 to 305 s each on 16 vCPUs (Intel Xeon)."]}